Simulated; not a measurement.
{"series": "Pairs of an interstitial F with a defect on a site of N in wurtzite GaN, at the charge +1", "what_changes": "the partner", "about": "These values are gathered from the members' own records, and the series may have further members that aren't given here. A pair of members is compared in the methods that have both. The methods disagree on it if two put it in opposite orders, each by more than any stated margin, and it's otherwise too close to tell if one is within that margin. Signs are counted likewise. A percentage is null where the mean size is within the margin. Agreement between methods doesn't show that they're right.", "quantities": [{"quantity": "the relaxation volume with the Fermi level tied to the conduction band's edge, in Å³", "methods_and_checks": ["Plane-wave PAW DFT, from supercells' stresses, with each method on its own lattice. Against measurements, and as a share of their mean size, HSE06 missed the volumes of 12 dopants in Si, Ge, GaAs and diamond by 20% on average, the pressure shifts of 16 levels in Si, Ge, GaAs and InP by 19%, and the traceless dipoles of 6 defects in Si and diamond by 26%, with every clear sign right. Most of those levels' shifts are largely the band's own. No other host was checked, and so no oxide or nitride."], "members": [{"member": "F on a site of N", "HSE06": 19.3, "DD-r²SCAN": 18.7, "r²SCAN": 18.9}, {"member": "P on a site of N", "HSE06": 28.1, "DD-r²SCAN": 27.5, "r²SCAN": 27.9}], "agreement": {"margin": 0.7, "all methods": {"on_each_member's_sign": {"agree": 2, "disagree": 0}, "on_each_pair's_order": {"agree": 1, "disagree": 0}}, "DD-r²SCAN against HSE06": {"on_each_member's_sign": {"agree": 2, "disagree": 0}, "on_each_pair's_order": {"agree": 1, "disagree": 0}, "mean_difference": -0.6, "mean_absolute_difference_as_percent_of_the_mean_size": 2.5, "mean_absolute_difference_in_changes_between_members_as_percent_of_their_mean_size": 0.0}, "r²SCAN against HSE06": {"on_each_member's_sign": {"agree": 2, "disagree": 0}, "on_each_pair's_order": {"agree": 1, "disagree": 0}, "mean_difference": -0.3, "mean_absolute_difference_as_percent_of_the_mean_size": 1.3, "mean_absolute_difference_in_changes_between_members_as_percent_of_their_mean_size": 2.3}}}]}